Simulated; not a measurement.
{"material": "P6₃/mmc MoTe₂(0001) on P4₂/mnm SnO₂(100)", "family": "junctions of semiconductors and insulators", "design": {"substrate": "SnO2", "film": "MoTe2", "fit": 1}, "method": "One abrupt interface between two stoichiometric slabs in vacuum, at 0 K, with the film strained to the substrate. Indices are on the axes of each space group's standard setting. Each crystal was relaxed beforehand in r²SCAN+rVV10 in VASP. The learned potential PET-MAD ranked its faces and endings, and with D3 chose the arrangement, and but for magnetic metals and some other magnets set the film's thinning and inner displacements and each slab's far face, which DFT holds as they are. r²SCAN+rVV10 in our DFT code (PAW, 480 eV, dipole correction) relaxed up to 6 Å on each side of the interface, and the same atoms of each slab alone, for up to three pairs of endings. The values are those of the pair with the highest work of separation less the cost of its two cuts, which is the potential's less what the bare slabs gain in DFT. Band edges are those of the unstrained bulk crystals in HSE06, plus any spin–orbit shift from r²SCAN in VASP, lined up by the atoms' potentials in each slab's middle, and followed to the interface along any field there.", "check_against_measurements": {"summary": "The valence offsets were compared with published measurements on 103 pairs, whatever face was measured, and the conduction offsets on 40, many of them derived from measured gaps. They were 0.91 and 0.93 eV off (root mean square). Half of the valence offsets were within 0.38 eV, but 19 missed by over 1 eV, and the worst by 3.9 eV. Sorted afterwards, those with a face that is said to be made neutral by a partly filled plane, or with a warning of a field, did no better than predicting no change, and those with a gap of over 6 eV were about 1.2 eV off. The work and the dipole are unchecked. About a fifth of the library was added after this comparison: most of its magnets, ordered alloys and semimetals, every crystal of over 24 atoms, and those with Pr, Nd or a noble gas.", "properties": {"valence offset": {"bar": "missed, with a mean error in a change of 0.92 eV, against a bar of 0.35 and 1.76 for predicting no change", "least_change_taken_as_resolved": "0.95 eV"}, "conduction offset": {"bar": "missed, with a mean error in a change of 0.70 eV, against a bar of 0.35 and 1.42 for predicting no change", "least_change_taken_as_resolved": "0.95 eV"}}}, "warnings": ["Nothing tests how far the two crystals would react in time, or whether this interface could be grown. Other faces, endings or oxygen contents can give very different values."], "caution": "Some of these results are doubtful; see the notes after them.", "substrate": {"formula": "SnO2", "space_group": "P4_2/mnm", "lattice_lengths_A": [4.752, 4.752, 3.205], "face": "(100)", "cells_in_the_ending": 1, "outer_planes_before_relaxing": "O, Sn at 0.9 Å, O at 1.8 Å, O at 2.4 Å", "on_the_relaxed_bare_face": "each element's outermost atom lies at a depth of 0.0 Å for O and 1.0 Å for Sn", "hse06_gap_eV": 2.85, "r2scan_rvv10_gap_without_spin_orbit_coupling_eV": 1.75, "spin_orbit_coupling_included": true, "bare_ionisation_energy_eV": 9.29, "bare_electron_affinity_eV": 6.43}, "film": {"formula": "MoTe2", "space_group": "P6_3/mmc", "lattice_lengths_A": [3.546, 3.546, 14.239], "face": "(0001)", "cells_in_the_ending": 1, "outer_planes_before_relaxing": "Te, Mo at 1.8 Å", "on_the_relaxed_bare_face": "each element's outermost atom lies at a depth of 0.0 Å for Te and 1.8 Å for Mo", "note": "The lattice lengths are the unstrained crystal's, and the bare levels the strained film's.", "hse06_gap_eV": 1.21, "r2scan_rvv10_gap_without_spin_orbit_coupling_eV": 0.9, "spin_orbit_coupling_included": true, "bare_ionisation_energy_eV": 5.21, "bare_electron_affinity_eV": 4.0}, "fit": "8 cells of MoTe₂(0001) on 6 of SnO₂(100), with [1-100] along [001], in 91.4 Å² and 240 atoms; the film is strained by +4.4% and +0.5% in the plane and −1.6% along its normal", "values": {"valence_offset_eV": 2.9, "conduction_offset_eV": 1.26, "work_of_separation_J_per_m2": 0.42, "shortest_distance_across_A": 3.06, "interface_dipole_eV": -1.17, "alignment": "a broken gap (type III), with the lower conduction edge in SnO₂ and the higher valence edge in MoTe₂"}, "standard_errors": {"valence_offset_eV": 0.2, "conduction_offset_eV": 0.2, "interface_dipole_eV": 0.2}, "definitions": {"valence_offset_eV": "The film's valence edge less the substrate's.", "conduction_offset_eV": "The film's conduction edge less the substrate's.", "work_of_separation_J_per_m2": "The energy to part the interface into two relaxed slabs, with the film still strained.", "shortest_distance_across_A": "The shortest distance between an atom of the substrate and one of the film.", "interface_dipole_eV": "How far joining raises the film's levels against the substrate's, from where a common vacuum level puts them.", "standard_errors": "Rough allowances for tied endings, a field in a slab, charge in r²SCAN's bands or a semimetal's gap on the k-mesh. They aren't statistical, and leave out the method's own error."}, "search": ["the learned potential PET-MAD, with D3's dispersion, relaxed 32 placings, and has a work of separation of 0.48 J/m² for this one", "SnO₂ ends, before relaxing and in one cell of its face, in O, Sn at 0.9 Å, O at 1.8 Å, O at 2.4 Å", "MoTe₂ ends, before relaxing and in one cell of its face, in Te, Mo at 1.8 Å"], "other_endings": [], "bonding": "shortest distance across 3.06 Å (Te–O, the film's atom first); contacts within 1.17 times their covalent radii and 0.7 Å of both atoms' shortest: none", "structure": {"cell_A": [[6.41, 0.0, 0.0], [0.0, 14.256, 0.0], [0.0, 0.0, 60.48]], "symbols": "O Sn O O Sn O O Sn O O Sn O O Sn O O Sn O O Sn O O Sn O O Sn O O Sn O O Sn O O Sn O O Sn O O Sn O O Sn O O Sn O O Sn O O Sn O O Sn O O Sn O O Sn O O Sn O O Sn O O Sn O O Sn O O Sn O O Sn O O Sn O O Sn O O Sn O O Sn O O Sn O O Sn O O Sn O O Sn O O Sn O O Sn O O Sn O O Sn O O Sn O O Sn O O Sn O O Sn O O Sn O O Sn O O Sn O O Sn O O Sn O Te Mo Te Te Mo Te Te Mo Te Te Mo Te Te Mo Te Te Mo Te Te Mo Te Te Mo Te Te Mo Te Te Mo Te Te Mo Te Te Mo Te Te Mo Te Te Mo Te Te Mo Te Te Mo Te Te Mo Te Te Mo Te Te Mo Te Te Mo Te Te Mo Te Te Mo Te Te Mo Te Te Mo Te Te Mo Te Te Mo Te Te Mo Te Te Mo Te Te Mo Te Te Mo Te Te Mo Te Te Mo Te", "substrate_atoms": 144, "positions_from_the_learned_potential_A": [[6.41, 1.73, 7.35], [1.6, 2.32, 8.39], [0.0, 3.43, 9.25], [1.6, 0.97, 9.9], [6.41, 0.01, 10.79], [1.6, 3.82, 11.7], [0.0, 1.45, 12.25], [1.6, 2.38, 13.16], [0.0, 3.3, 14.08], [1.6, 0.92, 14.61], [0.0, 0.0, 15.54], [1.6, 3.83, 16.46], [0.0, 1.45, 16.99], [1.6, 2.38, 17.91], [0.0, 3.3, 18.84], [1.6, 0.92, 19.36], [0.0, 0.0, 20.29], [1.6, 3.84, 21.23], [6.41, 1.44, 21.78], [1.6, 2.38, 22.65], [6.41, 3.32, 23.59], [1.6, 1.04, 24.21], [0.0, 14.21, 25.04], [1.6, 4.17, 26.16], [6.41, 6.48, 7.35], [1.6, 7.07, 8.39], [0.0, 8.18, 9.25], [1.6, 5.72, 9.9], [6.41, 4.76, 10.79], [1.6, 8.57, 11.7], [0.0, 6.2, 12.25], [1.6, 7.13, 13.16], [0.0, 8.05, 14.08], [1.6, 5.68, 14.61], [0.0, 4.75, 15.54], [1.6, 8.58, 16.46], [0.0, 6.2, 16.99], [1.6, 7.13, 17.91], [0.0, 8.05, 18.84], [1.6, 5.68, 19.36], [0.0, 4.75, 20.29], [1.6, 8.59, 21.23], [6.41, 6.19, 21.77], [1.6, 7.13, 22.65], [6.41, 8.07, 23.59], [1.6, 5.79, 24.21], [0.0, 4.71, 25.05], [1.6, 8.91, 26.15], [6.41, 11.23, 7.35], [1.6, 11.83, 8.39], [0.0, 12.93, 9.25], [1.6, 10.48, 9.9], [6.41, 9.51, 10.79], [1.6, 13.33, 11.7], [0.0, 10.95, 12.25], [1.6, 11.88, 13.16], [0.0, 12.8, 14.08], [1.6, 10.43, 14.61], [0.0, 9.5, 15.54], [1.6, 13.33, 16.46], [0.0, 10.96, 16.99], [1.6, 11.88, 17.91], [0.0, 12.8, 18.84], [1.6, 10.43, 19.36], [0.0, 9.5, 20.29], [1.6, 13.35, 21.23], [0.0, 10.94, 21.78], [1.6, 11.88, 22.65], [0.0, 12.82, 23.59], [1.61, 10.55, 24.21], [0.0, 9.47, 25.04], [1.61, 13.65, 26.14], [3.2, 1.73, 7.35], [4.81, 2.32, 8.39], [3.2, 3.43, 9.25], [4.81, 0.97, 9.9], [3.2, 0.01, 10.79], [4.81, 3.82, 11.7], [3.2, 1.45, 12.25], [4.81, 2.38, 13.16], [3.2, 3.3, 14.08], [4.81, 0.92, 14.61], [3.2, 0.0, 15.54], [4.81, 3.83, 16.46], [3.2, 1.45, 16.99], [4.81, 2.38, 17.91], [3.2, 3.3, 18.84], [4.81, 0.92, 19.36], [3.2, 0.0, 20.29], [4.81, 3.84, 21.23], [3.2, 1.44, 21.78], [4.81, 2.38, 22.65], [3.2, 3.32, 23.6], [4.81, 1.04, 24.21], [3.21, 14.21, 25.04], [4.81, 4.15, 26.15], [3.2, 6.48, 7.35], [4.81, 7.07, 8.39], [3.2, 8.18, 9.25], [4.81, 5.72, 9.9], [3.2, 4.76, 10.79], [4.81, 8.57, 11.7], [3.2, 6.2, 12.25], [4.81, 7.13, 13.16], [3.2, 8.05, 14.08], [4.81, 5.68, 14.61], [3.2, 4.75, 15.54], [4.81, 8.58, 16.46], [3.2, 6.2, 16.99], [4.81, 7.13, 17.91], [3.2, 8.05, 18.84], [4.81, 5.68, 19.36], [3.2, 4.75, 20.29], [4.81, 8.6, 21.23], [3.21, 6.19, 21.78], [4.81, 7.13, 22.65], [3.2, 8.07, 23.6], [4.81, 5.8, 24.21], [3.21, 4.71, 25.05], [4.81, 8.92, 26.15], [3.2, 11.23, 7.35], [4.81, 11.83, 8.39], [3.2, 12.93, 9.25], [4.81, 10.48, 9.9], [3.2, 9.51, 10.79], [4.81, 13.33, 11.7], [3.2, 10.95, 12.25], [4.81, 11.88, 13.16], [3.2, 12.8, 14.08], [4.81, 10.43, 14.61], [3.2, 9.5, 15.54], [4.81, 13.33, 16.46], [3.2, 10.96, 16.99], [4.81, 11.88, 17.91], [3.2, 12.8, 18.84], [4.81, 10.43, 19.36], [3.2, 9.5, 20.29], [4.81, 13.35, 21.23], [3.21, 10.94, 21.77], [4.81, 11.88, 22.65], [3.21, 12.82, 23.59], [4.8, 10.54, 24.2], [3.21, 9.46, 25.05], [4.81, 13.66, 26.15], [2.09, 13.82, 53.13], [3.17, 12.04, 51.36], [2.09, 13.82, 49.6], [3.21, 12.04, 46.23], [2.13, 13.83, 44.46], [3.21, 12.04, 42.69], [2.13, 13.82, 39.23], [3.2, 12.04, 37.46], [2.13, 13.82, 35.69], [3.25, 12.05, 32.33], [2.18, 13.83, 30.56], [3.25, 12.05, 28.78], [2.09, 3.13, 53.13], [3.17, 1.35, 51.36], [2.09, 3.13, 49.6], [3.21, 1.35, 46.23], [2.13, 3.13, 44.46], [3.21, 1.35, 42.69], [2.13, 3.13, 39.23], [3.2, 1.35, 37.46], [2.13, 3.13, 35.69], [3.25, 1.36, 32.33], [2.16, 3.14, 30.57], [3.25, 1.36, 28.79], [5.29, 1.34, 53.13], [6.37, 13.82, 51.36], [5.29, 1.35, 49.6], [0.0, 13.82, 46.23], [5.33, 1.35, 44.46], [0.0, 13.83, 42.69], [5.33, 1.35, 39.23], [6.41, 13.82, 37.46], [5.33, 1.35, 35.69], [0.05, 13.84, 32.32], [5.36, 1.37, 30.58], [0.04, 13.83, 28.83], [2.09, 6.69, 53.13], [3.17, 4.91, 51.36], [2.09, 6.69, 49.6], [3.21, 4.91, 46.23], [2.13, 6.7, 44.46], [3.21, 4.92, 42.69], [2.13, 6.69, 39.23], [3.2, 4.91, 37.46], [2.13, 6.69, 35.69], [3.25, 4.92, 32.33], [2.15, 6.71, 30.58], [3.25, 4.93, 28.83], [5.29, 4.91, 53.13], [6.37, 3.13, 51.36], [5.29, 4.91, 49.6], [0.0, 3.13, 46.23], [5.33, 4.92, 44.46], [0.0, 3.13, 42.69], [5.33, 4.91, 39.23], [6.41, 3.13, 37.46], [5.33, 4.91, 35.69], [0.05, 3.14, 32.33], [5.39, 4.93, 30.57], [0.04, 3.14, 28.81], [2.09, 10.25, 53.13], [3.17, 8.47, 51.36], [2.09, 10.26, 49.6], [3.21, 8.48, 46.23], [2.13, 10.26, 44.46], [3.21, 8.48, 42.69], [2.13, 10.26, 39.23], [3.2, 8.48, 37.46], [2.13, 10.26, 35.69], [3.26, 8.49, 32.33], [2.17, 10.28, 30.57], [3.25, 8.48, 28.82], [5.29, 8.47, 53.13], [6.37, 6.69, 51.36], [5.29, 8.48, 49.6], [0.0, 6.7, 46.23], [5.33, 8.48, 44.46], [0.0, 6.7, 42.69], [5.33, 8.48, 39.23], [6.41, 6.69, 37.46], [5.33, 8.48, 35.69], [0.04, 6.71, 32.34], [5.38, 8.48, 30.56], [0.05, 6.7, 28.78], [5.29, 12.04, 53.13], [6.37, 10.26, 51.36], [5.29, 12.04, 49.6], [0.0, 10.26, 46.23], [5.33, 12.04, 44.46], [0.0, 10.26, 42.69], [5.33, 12.04, 39.23], [6.41, 10.26, 37.46], [5.33, 12.04, 35.69], [0.05, 10.27, 32.33], [5.36, 12.05, 30.57], [0.05, 10.27, 28.81]], "relaxed_positions_A": [[6.41, 1.73, 7.35], [1.6, 2.32, 8.39], [0.0, 3.43, 9.25], [1.6, 0.97, 9.9], [6.41, 0.01, 10.79], [1.6, 3.82, 11.7], [0.0, 1.45, 12.25], [1.6, 2.38, 13.16], [0.0, 3.3, 14.08], [1.6, 0.92, 14.61], [0.0, 0.0, 15.54], [1.6, 3.83, 16.46], [0.0, 1.45, 16.99], [1.6, 2.38, 17.91], [0.0, 3.3, 18.84], [1.6, 0.92, 19.36], [0.0, 0.0, 20.29], [1.6, 3.82, 21.2], [6.41, 1.43, 21.76], [1.6, 2.38, 22.65], [6.41, 3.36, 23.53], [1.6, 1.07, 24.22], [0.0, 14.2, 25.04], [1.59, 4.07, 26.08], [6.41, 6.48, 7.35], [1.6, 7.07, 8.39], [0.0, 8.18, 9.25], [1.6, 5.72, 9.9], [6.41, 4.76, 10.79], [1.6, 8.57, 11.7], [0.0, 6.2, 12.25], [1.6, 7.13, 13.16], [0.0, 8.05, 14.08], [1.6, 5.68, 14.61], [0.0, 4.75, 15.54], [1.6, 8.58, 16.46], [0.0, 6.2, 16.99], [1.6, 7.13, 17.91], [0.0, 8.05, 18.84], [1.6, 5.68, 19.36], [0.0, 4.75, 20.29], [1.6, 8.58, 21.2], [6.41, 6.19, 21.77], [1.6, 7.13, 22.65], [6.41, 8.11, 23.54], [1.6, 5.81, 24.21], [-0.0, 4.7, 25.04], [1.61, 8.81, 26.08], [6.41, 11.23, 7.35], [1.6, 11.83, 8.39], [0.0, 12.93, 9.25], [1.6, 10.48, 9.9], [6.41, 9.51, 10.79], [1.6, 13.33, 11.7], [0.0, 10.95, 12.25], [1.6, 11.88, 13.16], [0.0, 12.8, 14.08], [1.6, 10.43, 14.61], [0.0, 9.5, 15.54], [1.6, 13.33, 16.46], [0.0, 10.96, 16.99], [1.6, 11.88, 17.91], [0.0, 12.8, 18.84], [1.6, 10.43, 19.36], [0.0, 9.5, 20.29], [1.6, 13.33, 21.2], [0.0, 10.94, 21.76], [1.6, 11.88, 22.66], [-0.0, 12.86, 23.54], [1.6, 10.56, 24.22], [0.0, 9.45, 25.05], [1.61, 13.54, 26.05], [3.2, 1.73, 7.35], [4.81, 2.32, 8.39], [3.2, 3.43, 9.25], [4.81, 0.97, 9.9], [3.2, 0.01, 10.79], [4.81, 3.82, 11.7], [3.2, 1.45, 12.25], [4.81, 2.38, 13.16], [3.2, 3.3, 14.08], [4.81, 0.92, 14.61], [3.2, 0.0, 15.54], [4.81, 3.83, 16.46], [3.2, 1.45, 16.99], [4.81, 2.38, 17.91], [3.2, 3.3, 18.84], [4.81, 0.92, 19.36], [3.2, 0.0, 20.29], [4.81, 3.82, 21.2], [3.2, 1.43, 21.77], [4.81, 2.38, 22.66], [3.2, 3.35, 23.54], [4.81, 1.06, 24.21], [3.21, 14.21, 25.04], [4.82, 4.04, 26.06], [3.2, 6.48, 7.35], [4.81, 7.07, 8.39], [3.2, 8.18, 9.25], [4.81, 5.72, 9.9], [3.2, 4.76, 10.79], [4.81, 8.57, 11.7], [3.2, 6.2, 12.25], [4.81, 7.13, 13.16], [3.2, 8.05, 14.08], [4.81, 5.68, 14.61], [3.2, 4.75, 15.54], [4.81, 8.58, 16.46], [3.2, 6.2, 16.99], [4.81, 7.13, 17.91], [3.2, 8.05, 18.84], [4.81, 5.68, 19.36], [3.2, 4.75, 20.29], [4.81, 8.58, 21.2], [3.21, 6.19, 21.76], [4.81, 7.13, 22.66], [3.2, 8.11, 23.53], [4.81, 5.82, 24.22], [3.21, 4.69, 25.05], [4.8, 8.81, 26.07], [3.2, 11.23, 7.35], [4.81, 11.83, 8.39], [3.2, 12.93, 9.25], [4.81, 10.48, 9.9], [3.2, 9.51, 10.79], [4.81, 13.33, 11.7], [3.2, 10.95, 12.25], [4.81, 11.88, 13.16], [3.2, 12.8, 14.08], [4.81, 10.43, 14.61], [3.2, 9.5, 15.54], [4.81, 13.33, 16.46], [3.2, 10.96, 16.99], [4.81, 11.88, 17.91], [3.2, 12.8, 18.84], [4.81, 10.43, 19.36], [3.2, 9.5, 20.29], [4.81, 13.33, 21.2], [3.2, 10.94, 21.76], [4.81, 11.88, 22.65], [3.21, 12.86, 23.53], [4.81, 10.57, 24.22], [3.21, 9.45, 25.04], [4.8, 13.57, 26.08], [2.08, 13.82, 53.06], [3.16, 12.04, 51.3], [2.08, 13.83, 49.53], [3.2, 12.05, 46.16], [2.12, 13.83, 44.39], [3.2, 12.05, 42.62], [2.12, 13.82, 39.16], [3.2, 12.04, 37.39], [2.12, 13.83, 35.62], [3.23, 12.05, 32.17], [2.18, 13.83, 30.39], [3.24, 12.04, 28.62], [2.08, 3.13, 53.06], [3.16, 1.35, 51.3], [2.08, 3.13, 49.53], [3.2, 1.35, 46.16], [2.12, 3.14, 44.39], [3.2, 1.36, 42.62], [2.12, 3.13, 39.16], [3.2, 1.35, 37.39], [2.12, 3.13, 35.62], [3.23, 1.36, 32.17], [2.15, 3.13, 30.39], [3.24, 1.36, 28.61], [5.28, 1.35, 53.06], [6.36, 13.82, 51.3], [5.29, 1.35, 49.53], [-0.0, 13.83, 46.16], [5.33, 1.36, 44.39], [-0.0, 13.83, 42.62], [5.32, 1.35, 39.16], [6.4, 13.83, 37.39], [5.32, 1.35, 35.62], [0.04, 13.83, 32.15], [5.34, 1.37, 30.4], [0.04, 13.84, 28.68], [2.08, 6.69, 53.06], [3.16, 4.91, 51.3], [2.08, 6.7, 49.53], [3.2, 4.92, 46.16], [2.12, 6.7, 44.39], [3.2, 4.92, 42.62], [2.12, 6.7, 39.16], [3.2, 4.92, 37.39], [2.12, 6.7, 35.62], [3.24, 4.92, 32.15], [2.13, 6.71, 30.41], [3.24, 4.94, 28.67], [5.28, 4.91, 53.06], [6.36, 3.13, 51.3], [5.29, 4.92, 49.53], [-0.0, 3.14, 46.16], [5.33, 4.92, 44.39], [-0.0, 3.14, 42.62], [5.32, 4.92, 39.16], [6.4, 3.13, 37.39], [5.32, 4.92, 35.62], [0.03, 3.14, 32.16], [5.37, 4.93, 30.39], [0.03, 3.13, 28.64], [2.08, 10.26, 53.06], [3.16, 8.48, 51.3], [2.08, 10.26, 49.53], [3.2, 8.48, 46.16], [2.12, 10.27, 44.39], [3.2, 8.48, 42.62], [2.12, 10.26, 39.16], [3.2, 8.48, 37.39], [2.12, 10.26, 35.62], [3.24, 8.49, 32.16], [2.15, 10.28, 30.4], [3.24, 8.48, 28.68], [5.28, 8.48, 53.06], [6.36, 6.69, 51.3], [5.29, 8.48, 49.53], [-0.0, 6.7, 46.16], [5.33, 8.48, 44.39], [-0.0, 6.7, 42.62], [5.32, 8.48, 39.16], [6.4, 6.7, 37.39], [5.32, 8.48, 35.62], [0.02, 6.7, 32.17], [5.37, 8.48, 30.39], [0.03, 6.7, 28.61], [5.28, 12.04, 53.06], [6.36, 10.26, 51.3], [5.29, 12.04, 49.53], [-0.0, 10.26, 46.16], [5.33, 12.05, 44.39], [-0.0, 10.27, 42.62], [5.32, 12.04, 39.16], [6.4, 10.26, 37.39], [5.32, 12.04, 35.62], [0.03, 10.27, 32.16], [5.34, 12.04, 30.4], [0.03, 10.28, 28.64]], "largest_force_eV_per_A": 0.067}, "notes_on_the_results": {"warnings": ["The slab of SnO₂ carries a field, by which its levels are put 0.14 eV lower at the interface than in its middle. The values are less sure for that.", "In r²SCAN's narrower gaps the two crystals' bands overlap, so charge that passes between them may make the offsets too small."]}, "run_times": ["structure search with the learned potential PET-MAD and D3 (240 atoms): 805 s on 16 vCPUs (AMD EPYC).", "r²SCAN+rVV10 potentials and edges of a bulk crystal in our DFT code, 2 runs (6 atoms): 4 to 6 s each on 16 vCPUs (AMD EPYC, Intel Xeon).", "HSE06 band edges of a bulk crystal in our DFT code, 2 runs (6 atoms): 5 to 31 s each on 16 vCPUs (AMD EPYC, Intel Xeon).", "r²SCAN+rVV10 relaxation of a slab in our DFT code (240 atoms): 2,938 s on 60 vCPUs (Intel Xeon).", "r²SCAN+rVV10 single point of a slab in our DFT code (240 atoms): 689 s on 60 vCPUs (Intel Xeon).", "r²SCAN+rVV10 relaxation of a slab in our DFT code, 2 runs (96 to 144 atoms): 101 to 209 s each on 16 vCPUs (AMD EPYC).", "r²SCAN+rVV10 single point of a slab in our DFT code, 2 runs (96 to 144 atoms): 80 to 250 s each on 16 vCPUs (AMD EPYC, Intel Xeon)."]}